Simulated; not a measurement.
{"subject": "Segregation of Tl to the Σ7 (321)[-111] symmetric tilt boundary of Au (fcc)", "series": ["Guests at the Σ7 (321)[-111] symmetric tilt boundary of Au (fcc), in which the guest changes", "Tl at the grain boundaries of Au (fcc), in which the boundary changes", "Tl at the Σ7 (321)[-111] symmetric tilt boundary of fcc metals, in which the host changes"], "method": "Plane-wave PAW r²SCAN, at a cutoff of 420 eV, with no spin–orbit coupling, zero-point energy or entropy. The periodic cell has 132 sites and one guest for every 0.95 nm² of the boundary, 9.2 Å from its images. Its size is fixed, and its second boundary, whose atoms are held, is 12.4 Å away. The learned potential PET-MAD proposed forms at the boundary from 22 starts. r²SCAN relaxed 7 of those forms, mostly the likeliest to be lowest. The perfect crystal, in a cell of 108 sites, was searched likewise. The starts had the guest both on sites and in holes, and an atom that it replaces goes to the perfect crystal. A guest beside a vacancy wasn't tried, and a large one may lie lower there. Relaxations ran to 0.015 eV/Å, looser than the program's default, on 4 k-points with a Gaussian smearing of 0.25 eV. Each energy is a single point on 24 k-points, at a smearing of 0.15 eV, with a search for lower electronic states, extrapolated to no smearing. In those the program solves a few k-points and interpolates to the rest, which isn't its default, and the search's trials take a coarser mesh. The other cells' meshes are about as dense. The other methods are such single points on r²SCAN's lowest structures, scaled to their own volume of Au: PBEsol (330 eV, lengths × 0.9893) and RPBE (330 eV, lengths × 1.0183). Neighbours are an element's atoms up to 1.25 times as far as its nearest. A segregation energy is a form's energy less that of the guest's lowest form in the perfect crystal, so a negative one means that the boundary binds it. Whether the guest would dissolve or precipitate isn't tested.", "known_errors": "In our tests on 14 cases in metals, twice the area moved the lowest segregation energy by 0.04 eV on average (6% of the mean size, and at most 0.20 eV), and the change in the work of separation by 0.05 eV on average (5% of the mean size, and at most 0.39 eV). Harder searches on other potentials found a form over 0.05 eV lower, in the bulk or at the boundary, in none of 40 random cases, and on the faces in 1 of 40.", "lab_check": "This sort missed its lab check, of segregation energies in metals. Differences between guests' enthalpies in one metal were off by 0.43 eV, or 139% of their measured size. The median of three of our higher-energy boundaries stood for a polycrystal. Ours is the lowest site's energy at 0 K, while a measurement is made hot, and averages over many sites.", "clean_boundary": {"method": "r²SCAN", "crystal": "fcc", "sigma": 7, "disorientation_deg": 38.21, "energy_J_m2": 0.347, "excess_volume_A": 0.29, "work_of_separation_J_m2": 1.75, "roomiest_hole_radius_A": 2.3, "roomiest_hole_radius_in_the_bulk_A": 2.06, "repeat_in_coincidence_cells": 1, "found_by": "A search of 2,826 trials on interatomic potentials, ranked by the learned PET-MAD, varied the grains' slide, the boundary's number of atoms and its repeat, at the crystal's composition. r²SCAN relaxed the lowest candidates, and this is the lowest of those that ended soundly, or the simplest that ties with it."}, "in_the_perfect_crystal": [{"form": "in place of Au", "r²SCAN": {"site_without_the_guest": {"neighbours": "12 Au at a mean 2.92 Å", "Voronoi_volume_A3": 17.5}, "guest_to_neighbours_A": {"Au": [2.96, 2.96, 2.97, 2.97, 2.97, 2.97, 2.97, 2.97, 2.97, 2.97, 2.97, 2.97]}, "guest_Voronoi_volume_A3": 18.4, "largest_move_of_the_host_A": 0.05, "guest_Bader_charge_e": 0.54}}], "at_the_boundary": [{"form": "in place of Au, 1.0 Å from the plane (the roomiest site)", "such_places_per_nm2": 6.28, "r²SCAN": {"site_without_the_guest": {"neighbours": "10 Au at a mean 2.90 Å", "Voronoi_volume_A3": 18.9}, "guest_to_neighbours_A": {"Au": [2.78, 2.81, 2.86, 2.93, 2.94, 3.01, 3.02, 3.16, 3.21, 3.33, 3.37]}, "guest_Voronoi_volume_A3": 20.5, "largest_move_of_the_host_A": 0.16, "guest_Bader_charge_e": 0.56, "segregation_energy_eV": -0.49}}, {"form": "in place of Au, 1.4 Å from the plane", "such_places_per_nm2": 6.28, "r²SCAN": {"site_without_the_guest": {"neighbours": "11 Au at a mean 2.93 Å", "Voronoi_volume_A3": 18.7}, "guest_off_that_site_A": 0.31, "guest_to_neighbours_A": {"Au": [2.83, 2.88, 2.9, 2.94, 2.94, 2.96, 3.06, 3.14, 3.24, 3.3, 3.31, 3.46]}, "guest_Voronoi_volume_A3": 20.6, "largest_move_of_the_host_A": 0.25, "guest_Bader_charge_e": 0.55, "segregation_energy_eV": -0.48}}, {"form": "in place of Au, 2.0 Å from the plane", "such_places_per_nm2": 6.28, "r²SCAN": {"site_without_the_guest": {"neighbours": "12 Au at a mean 2.97 Å", "Voronoi_volume_A3": 18.5}, "guest_to_neighbours_A": {"Au": [2.87, 2.91, 2.92, 2.93, 2.94, 3.01, 3.04, 3.1, 3.12, 3.17, 3.18, 3.29]}, "guest_Voronoi_volume_A3": 20.1, "largest_move_of_the_host_A": 0.24, "guest_Bader_charge_e": 0.56, "segregation_energy_eV": -0.36}}, {"form": "in place of Au, 0.6 Å from the plane", "such_places_per_nm2": 6.28, "r²SCAN": {"site_without_the_guest": {"neighbours": "9 Au at a mean 2.81 Å", "Voronoi_volume_A3": 18.0}, "guest_to_neighbours_A": {"Au": [2.81, 2.83, 2.85, 2.86, 2.88, 2.92, 2.92, 2.94, 3.05]}, "guest_Voronoi_volume_A3": 19.7, "largest_move_of_the_host_A": 0.19, "guest_Bader_charge_e": 0.54, "segregation_energy_eV": -0.35}}, {"form": "in place of Au, 2.6 Å from the plane", "such_places_per_nm2": 6.28, "r²SCAN": {"site_without_the_guest": {"neighbours": "11 Au at a mean 2.89 Å", "Voronoi_volume_A3": 18.1}, "guest_to_neighbours_A": {"Au": [2.83, 2.84, 2.87, 2.87, 2.97, 3.0, 3.01, 3.03, 3.05, 3.08, 3.09]}, "guest_Voronoi_volume_A3": 19.5, "largest_move_of_the_host_A": 0.14, "guest_Bader_charge_e": 0.55, "segregation_energy_eV": -0.22}}, {"form": "in place of Au, 3.7 Å from the plane", "such_places_per_nm2": 6.28, "r²SCAN": {"site_without_the_guest": {"neighbours": "12 Au at a mean 2.93 Å", "Voronoi_volume_A3": 17.8}, "guest_to_neighbours_A": {"Au": [2.93, 2.95, 2.95, 2.96, 2.96, 2.97, 2.98, 3.0, 3.04, 3.07, 3.12, 3.13]}, "guest_Voronoi_volume_A3": 19.1, "largest_move_of_the_host_A": 0.23, "guest_Bader_charge_e": 0.54, "segregation_energy_eV": -0.15}}, {"form": "in place of Au, 3.2 Å from the plane (the tightest site)", "such_places_per_nm2": 6.28, "r²SCAN": {"site_without_the_guest": {"neighbours": "12 Au at a mean 2.91 Å", "Voronoi_volume_A3": 17.4}, "guest_to_neighbours_A": {"Au": [2.86, 2.92, 2.92, 2.94, 2.94, 2.95, 2.95, 2.96, 2.98, 3.01, 3.01, 3.12]}, "guest_Voronoi_volume_A3": 18.3, "largest_move_of_the_host_A": 0.11, "guest_Bader_charge_e": 0.55, "segregation_energy_eV": -0.05}}], "lowest_form": {"segregation_energy_eV": {"r²SCAN": -0.49, "PBEsol": -0.51, "RPBE": -0.45}, "agreement": "The methods agree on the sign. In r²SCAN, PBEsol and RPBE the boundary binds the guest. They span 0.06 eV, or 12% of the largest."}, "cohesion": {"method": "The cell is parted at the weakest cut that was found for the clean boundary (others may be as weak) by 13 Å of vacuum, with a dipole correction, and relaxed. The change in the work of separation is the guest's energy on the faces less that in its lowest form at the boundary (Rice and Wang's measure), so a positive one strengthens it and a negative one embrittles it. This is ideal brittle parting, with no plasticity, and it matters only as far as the guest gathers there. r²SCAN relaxed 3 of the potential's forms on the faces. Some places that would also draw an added Au atom out of the perfect crystal aren't counted for an added guest.", "lab_check": "This sort passed its lab check, of the sign of a guest's effect on cohesion in metals. Most of those measurements are loose, and the size of the change is unchecked.", "with_the_guest_in_its_lowest_form_on_or_just_under_either_face": {"form": "in place of Au, 0.7 Å beyond the outermost plane of a face", "r²SCAN": {"site_without_the_guest": {"neighbours": "6 Au at a mean 2.79 Å"}, "guest_off_that_site_A": 0.71, "guest_to_neighbours_A": {"Au": [3.06, 3.06, 3.13, 3.14, 3.17, 3.32]}, "largest_move_of_the_host_A": 0.13, "guest_Bader_charge_e": 0.5, "change_in_work_function_eV": -0.34, "segregation_energy_eV": -1.47}, "change_in_work_of_separation_eV_per_guest": {"r²SCAN": -0.99, "PBEsol": -0.95, "RPBE": -0.91}, "at_this_coverage": {"r²SCAN": {"J_m2": -0.17, "percent_of_the_clean_work": -9.5}}, "agreement": "The methods agree on the sign. In r²SCAN, PBEsol and RPBE it lowers the work of separation of the boundary. They span 0.08 eV, or 8% of the largest."}, "with_the_guest_left_where_that_cut_finds_it": {"form": "in place of Au, 0.5 Å beyond the outermost plane of a face", "r²SCAN": {"site_without_the_guest": {"neighbours": "8 Au at a mean 2.88 Å"}, "guest_off_that_site_A": 0.89, "guest_to_neighbours_A": {"Au": [2.94, 2.95, 3.05, 3.19, 3.2, 3.46, 3.6, 3.65]}, "largest_move_of_the_host_A": 0.14, "guest_Bader_charge_e": 0.51, "change_in_work_function_eV": -0.29, "segregation_energy_eV": -1.29}, "change_in_work_of_separation_eV_per_guest": {"r²SCAN": -0.8, "PBEsol": -0.73, "RPBE": -0.75}, "at_this_coverage": {"r²SCAN": {"J_m2": -0.13, "percent_of_the_clean_work": -7.7}}, "agreement": "The methods agree on the sign. In r²SCAN, PBEsol and RPBE it lowers the work of this parting, which isn't the easiest. They span 0.07 eV, or 9% of the largest."}}, "structure": {"about": "The lowest form at the boundary, relaxed in r²SCAN, in Å, from the guest outwards. The boundary is normal to z.", "cell": [[9.525, -4.455, 0.0], [2.381, 8.91, 0.0], [0.0, 0.0, 24.838]], "atoms": "Tl 0.00 0.00 0.00; Au 1.51 1.87 1.38; Au 0.38 -2.78 0.21; Au -2.15 1.87 0.17; Au -1.04 -1.37 2.37; Au -2.23 -0.09 -1.91; Au 0.17 -1.72 -2.46; Au 2.64 -1.28 -0.71; Au 0.16 1.20 -2.92; Au 2.54 1.53 -1.22; Au 0.24 3.25 -0.68; Au -1.09 1.51 2.80; Au 1.28 -0.12 3.43; Au -2.18 -2.87 -1.20; Au -3.47 0.11 1.79; Au 3.61 0.09 1.75; Au 1.33 -2.92 2.85; Au 2.51 -0.40 -3.48; Au -2.22 2.76 -2.50; Au -3.37 -2.66 1.41; Au -4.50 -1.27 -0.71; Au -1.16 -4.32 1.82; Au 3.85 -2.68 1.37; Au 0.16 -4.60 -1.90; Au -4.60 1.52 -1.26; Au -2.24 -2.02 -4.05; Au 1.28 2.75 4.04; Au 2.54 -3.28 -2.94; Au 2.55 -4.40 -0.27; Au -2.26 4.59 -0.29; Au -3.40 3.21 2.25; Au -1.08 -0.41 5.09; Au 0.14 -0.74 -5.17; Au -2.23 0.85 -4.65; Au 4.92 -0.14 -1.90; Au 0.15 4.05 -3.48; Au 2.50 2.43 -4.06; Au 5.07 1.77 0.18; Au -3.47 -1.70 4.06; Au -1.10 4.31 3.45; Au 3.68 -1.69 4.02; Au -1.09 -3.30 4.54; Au -3.46 1.20 4.49; Au -4.63 -0.41 -3.51; Au 0.14 -3.62 -4.64; Au 3.67 1.20 4.45; Au 0.14 2.12 -5.71; Au 1.29 -2.02 5.63; Au 1.43 -5.65 2.19; Au -1.10 2.43 5.64; Au 1.31 0.85 6.20; Au -4.64 2.43 -4.07; Au 2.51 -2.34 -5.69; Au 2.50 0.53 -6.23; Au -2.22 5.65 -2.95; Au -2.24 3.72 -5.19; Au 4.90 0.84 -4.65; Au 3.70 -4.59 3.44; Au 2.54 -6.18 -2.49; Au 1.30 -4.88 5.04; Au -2.24 -1.06 -6.81; Au -3.48 4.05 5.06; Au -3.48 5.98 2.81; Au -3.46 -0.73 6.75; Au -2.25 -3.92 -6.23; Au -4.62 -2.34 -5.70; Au 3.68 -0.73 6.74; Au -1.08 -2.34 7.28; Au 2.51 -5.20 -5.19; Au -4.64 0.53 -6.24; Au 1.30 3.71 6.76; Au 0.13 -2.67 -7.38; Au -1.09 0.54 7.82; Au -2.25 1.78 -7.39; Au 0.12 0.18 -7.95; Au 2.52 3.40 -6.82; Au 3.68 -3.60 6.19; Au -1.09 5.30 6.21; Au -3.47 2.12 7.27; Au -5.86 -2.02 5.62; Au 3.68 2.11 7.26; Au 4.90 -1.05 -6.81; Au 1.32 -1.05 8.38; Au 1.29 -3.93 7.80; Au 2.50 -1.38 -8.39; Au 0.12 3.08 -8.39; Au 4.89 1.78 -7.39; Au -1.07 3.41 8.39; Au 1.31 1.79 8.95; Au 2.50 -4.27 -7.95; Au 2.49 1.51 -8.99; Au -2.26 4.64 -7.95; Au -4.64 -1.38 -8.39; Au -2.27 -2.94 -8.98; Au -2.28 -0.15 -9.63; Au -3.48 4.99 7.81; Au -3.46 -2.66 8.96; Au 3.68 -2.67 8.95; Au -1.08 -1.37 9.97; Au -3.47 0.18 9.53; Au 3.68 0.18 9.52; Au -4.65 1.52 -8.99; Au 0.02 -1.83 -10.18; Au -1.08 -4.27 9.53; Au 0.10 -4.61 -9.63; Au 3.69 -5.51 8.37; Au 0.16 1.28 -10.63; Au -1.08 1.52 10.57; Au -2.36 2.63 -10.18; Au 4.86 -0.15 -9.63; Au -3.46 3.08 9.97; Au 1.30 -2.94 10.56; Au 3.68 3.08 9.96; Au 1.29 -0.15 11.20; Au 2.33 -0.41 -11.03; Au 2.54 -3.17 -10.63; Au 4.79 2.63 -10.18; Au -0.05 4.04 -11.03; Au -4.81 -0.41 -11.03; Au -1.09 4.31 11.21; Au 1.22 2.63 11.76; Au -2.22 5.74 -10.63; Au -1.24 -0.41 -12.23; Au -3.55 -1.83 11.76; Au 3.60 -1.83 11.76; Au -3.46 5.98 10.56; Au -1.03 -3.17 12.21; Au 3.67 -4.60 11.20; Au -3.41 1.28 12.21; Au 3.73 1.28 12.21; Au 1.14 -4.87 -12.23; Au -3.62 4.04 -12.23"}, "run_times": ["relaxations with the learned potential PET-MAD, which propose the guest's sites, 3 runs (108 to 132 atoms): 137 to 265 s each on 16 vCPUs (AMD EPYC).", "r²SCAN relaxation, 13 runs (108 to 132 atoms): 86 to 327 s each on 8 vCPUs (AMD EPYC).", "r²SCAN single point, with a search for lower electronic states, in the DFT code, 8 runs (108 to 132 atoms): 30 to 43 s each on one H200.", "PBEsol stresses of the perfect crystal, for its lattice, in the DFT code (1 atoms): 5 s on 16 vCPUs (AMD EPYC).", "PBEsol single point, with a search for lower electronic states, in the DFT code, 6 runs (108 to 132 atoms): 17 to 24 s each on one H200.", "RPBE stresses of the perfect crystal, for its lattice, in the DFT code (1 atoms): 8 s on 16 vCPUs (AMD EPYC).", "RPBE single point, with a search for lower electronic states, in the DFT code, 5 runs (108 to 132 atoms): 15 to 24 s each on one H200.", "RPBE single point, with a search for lower electronic states, in the DFT code, 2 runs (108 to 132 atoms): 17 to 28 s each on one H100.", "r²SCAN single point, with a search for lower electronic states, in the DFT code (132 atoms): 492 s on 16 vCPUs (AMD EPYC).", "r²SCAN single point, with a search for lower electronic states, in the DFT code, 4 runs (132 atoms): 33 to 47 s each on one H100.", "PBEsol single point, with a search for lower electronic states, in the DFT code (132 atoms): 23 s on one H100.", "r²SCAN relaxation, 5 runs (132 to 133 atoms): 11 to 18 s each on one H200."]}